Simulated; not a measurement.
{"material": "amorphous Ge₂₂S₇₈", "family": "chalcogenide glasses", "design": {"Ge": 22, "As": 0, "Sb": 0, "Si": 0, "Ga": 0, "chalcogens": {"S": 100}}, "nominal_atomic_percent": {"Ge": 22, "S": 78.0}, "method": "One small cell of this glass, which a learned potential quenched from the melt. r²SCAN-D3 in the DFT code relaxed the atoms without spin, in a cell whose volume the potential had set, and HSE06 was run on the result. A gap lies between a cell's highest filled and lowest empty levels at Γ. The gap without tail states leaves about four orbitals per hundred atoms out of each band. The formation energy is from the elements' crystals, with no correction. The quench is many orders of magnitude faster than any real melt's, and the glass has no hydrogen or pores, so a deposited film may be denser or lighter. This composition may crystallise or unmix when it is really melted. In tests r²SCAN-D3 lowered the potential's resting cells by 20 to 75 meV/atom, so the potential's structures are approximate.", "check_against_measurements": "None of these values has been checked against measurements.", "atoms_in_the_cell": {"Ge": 18, "S": 63}, "shows_crystalline_order": false, "formation_energy_ev_per_atom": -0.166, "r2scan_gap_ev": 1.926, "r2scan_gap_without_tail_states_ev": 2.488, "hse06_gap_ev": 2.71, "hse06_gap_without_tail_states_ev": 3.269, "relaxation": {"converged": true, "steps": 24, "energy_change_ev": -2.727, "largest_force_left_ev_per_angstrom": 0.053}, "structure_from_the_learned_potential": {"cubic_cell_side_angstrom": 13.452, "positions_angstrom": {"Ge": [[0.323, 12.146, 2.72], [2.701, 0.409, 0.974], [7.821, 8.557, 12.711], [13.335, 13.073, 9.93], [1.807, 7.801, 8.811], [6.868, 11.472, 3.695], [13.082, 10.064, 8.162], [7.814, 10.774, 9.954], [11.878, 10.496, 5.094], [5.754, 13.26, 6.705], [4.496, 2.64, 8.664], [11.338, 2.083, 10.915], [6.77, 8.407, 2.538], [2.419, 5.016, 7.122], [9.313, 7.973, 9.642], [0.291, 4.546, 4.514], [1.379, 3.367, 1.31], [10.374, 12.028, 3.218]], "S": [[2.031, 12.464, 10.16], [7.688, 12.937, 9.358], [11.187, 2.671, 5.531], [11.918, 13.319, 2.226], [8.827, 4.791, 2.808], [9.533, 3.842, 5.806], [2.1, 13.436, 3.068], [11.221, 5.193, 9.851], [4.305, 6.195, 7.479], [7.44, 10.699, 12.15], [4.438, 1.834, 1.114], [10.569, 6.514, 8.448], [3.413, 12.068, 13.285], [5.847, 7.504, 12.459], [5.575, 10.263, 2.328], [12.488, 12.217, 8.053], [6.152, 5.936, 0.312], [13.192, 3.194, 2.827], [2.482, 4.565, 4.939], [13.245, 1.847, 9.807], [10.079, 3.473, 9.653], [7.363, 8.222, 4.708], [1.101, 1.581, 13.419], [11.705, 3.01, 12.943], [11.734, 8.999, 6.706], [8.371, 12.591, 2.432], [9.869, 10.112, 9.429], [12.728, 3.754, 6.373], [7.228, 7.667, 8.86], [9.806, 5.406, 4.521], [0.94, 7.125, 2.65], [10.232, 5.194, 1.341], [10.947, 9.869, 3.154], [3.825, 7.008, 9.312], [8.625, 8.559, 1.34], [2.562, 10.524, 0.884], [5.521, 2.04, 6.779], [13.053, 6.661, 4.149], [10.642, 12.331, 5.409], [5.721, 4.146, 9.816], [6.016, 2.669, 11.245], [2.768, 13.13, 8.337], [9.818, 3.726, 13.405], [3.487, 3.33, 2.184], [6.372, 9.552, 8.737], [5.356, 12.887, 4.541], [0.636, 6.197, 7.794], [0.546, 11.002, 4.657], [2.353, 3.136, 8.334], [12.712, 9.243, 10.25], [7.856, 10.148, 5.25], [0.028, 6.485, 0.93], [1.037, 8.345, 10.827], [7.859, 12.756, 7.324], [5.494, 6.599, 2.136], [0.538, 10.83, 0.887], [4.443, 11.994, 8.035], [1.311, 5.205, 13.442], [12.153, 12.465, 11.743], [9.496, 7.404, 11.78], [4.715, 1.268, 10.434], [10.42, 0.067, 11.309], [1.751, 9.645, 7.575]]}}, "structure_relaxed_by_dft": {"cubic_cell_side_angstrom": 13.452, "positions_angstrom": {"Ge": [[0.517, 11.941, 2.567], [2.963, 0.391, 0.713], [7.475, 8.736, 12.901], [0.153, 13.306, 9.748], [1.905, 7.717, 8.859], [7.197, 11.9, 3.847], [13.254, 10.113, 8.222], [7.9, 10.739, 10.196], [12.059, 10.512, 5.038], [6.029, 0.286, 6.857], [4.583, 2.813, 9.089], [11.244, 1.903, 10.999], [6.21, 8.94, 2.782], [2.429, 4.862, 7.287], [9.048, 7.738, 9.871], [0.318, 4.149, 4.511], [1.896, 3.432, 1.275], [10.58, 11.965, 3.088]], "S": [[2.398, 13.165, 9.657], [7.72, 12.919, 9.774], [10.751, 2.617, 4.849], [12.142, 13.126, 2.002], [7.964, 4.343, 2.106], [9.357, 4.116, 5.041], [2.316, 13.237, 2.749], [10.836, 4.98, 10.497], [4.263, 6.141, 7.276], [7.801, 10.884, 12.422], [4.807, 1.627, 1.051], [10.421, 6.2, 8.927], [3.115, 12.111, 12.743], [5.358, 8.042, 12.523], [5.496, 11.06, 2.689], [12.666, 12.25, 8.026], [5.263, 6.659, 0.581], [0.167, 3.013, 2.616], [2.411, 3.929, 5.271], [12.953, 1.986, 9.561], [9.6, 3.261, 10.261], [6.678, 8.719, 4.953], [1.624, 1.875, 13.166], [11.726, 2.668, 13.08], [11.939, 9.08, 6.712], [8.645, 12.508, 2.215], [9.778, 9.824, 9.473], [12.408, 3.112, 5.967], [7.144, 7.756, 8.704], [9.321, 5.314, 3.383], [0.569, 7.183, 2.901], [8.797, 4.045, 0.3], [11.179, 9.792, 3.116], [3.974, 6.94, 9.162], [8.04, 8.482, 1.598], [2.775, 10.514, 0.562], [5.499, 2.446, 7.071], [12.895, 6.206, 4.306], [10.74, 12.321, 5.281], [5.891, 4.143, 10.375], [6.659, 2.288, 10.961], [2.706, 13.42, 7.571], [9.893, 2.234, 0.409], [3.907, 3.024, 2.281], [6.205, 9.403, 9.537], [6.7, 0.449, 4.714], [0.698, 6.182, 7.758], [0.712, 11.113, 4.64], [2.47, 3.453, 9.014], [12.733, 9.053, 10.163], [8.023, 10.282, 5.194], [0.085, 6.385, 1.054], [1.079, 8.276, 10.844], [8.012, 13.134, 7.764], [4.478, 7.627, 2.223], [0.773, 10.401, 0.916], [4.316, 12.259, 7.18], [1.801, 5.51, 0.374], [12.758, 12.646, 11.724], [8.951, 7.272, 12.04], [4.845, 1.229, 10.655], [10.813, 13.15, 11.244], [1.927, 9.672, 7.768]]}}, "run_times": ["a learned potential's quench at 0.5 K/ps in LAMMPS, 4 melts to a run, 4 runs (400 atoms): 5,302 to 5,501 s each on 4 vCPUs (AMD EPYC).", "a learned potential's quench of 6 small cells in LAMMPS (81 atoms): 240 s on 4 vCPUs (AMD EPYC).", "r²SCAN-D3 relaxation, 6 runs (79 to 81 atoms): 55 to 340 s each on 16 vCPUs (AMD EPYC, Intel Xeon).", "r²SCAN-D3 single point, 6 runs (79 to 81 atoms): 6 to 8 s each on 16 vCPUs (AMD EPYC).", "HSE06 single point, 6 runs (79 to 81 atoms): 17 to 58 s each on 16 vCPUs (AMD EPYC, Intel Xeon)."]}